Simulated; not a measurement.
{"series": "The 180° wall on (21-30), an IDB* with a kink every 2½ cells, whose step moves those kinks, in AlN, with O in place of N, with a charge of +1, at (0.667, 0.333, 0) of the non-polar parent's cell", "what_changes": "the biaxial strain", "about": "These values are gathered from the members' own records, and the series may have further members that aren't given here. A pair of members is compared in the methods that have both. The methods disagree on it if two put it in opposite orders, each by more than any stated margin, and it's otherwise too close to tell if one is within that margin. Signs are counted likewise. A percentage is null where the mean size is within the margin. Agreement between methods doesn't show that they're right.", "quantities": [{"quantity": "the defect's binding energy to the wall, in eV", "methods_and_checks": ["Plane-wave PAW DFT at 0 K in the DFT code. The structures are r²SCAN+rVV10's, and the other methods are single points on those, scaled to their own lattices. No measured binding energy was found. In cells of 1.5 to 2.25 times the area, those of 54 cases in wurtzites changed on average by 7% of their mean size (one more took another form), three in PbTiO₃ by 27% and nine in HfO₂ by 23%."], "members": [{"member": "−2%", "r²SCAN+rVV10": 0.162, "r²SCAN": 0.161, "PBEsol": 0.156, "LDA": 0.158, "HSE06": 0.166}, {"member": "0%", "r²SCAN+rVV10": 0.141, "r²SCAN": 0.14, "PBEsol": 0.136, "LDA": 0.138, "HSE06": 0.145}, {"member": "+2%", "r²SCAN+rVV10": 0.121, "r²SCAN": 0.12, "PBEsol": 0.117, "LDA": 0.118, "HSE06": 0.124}, {"member": "+4%", "r²SCAN+rVV10": 0.101, "r²SCAN": 0.101, "PBEsol": 0.097, "LDA": 0.098, "HSE06": 0.104}], "agreement": {"margin": 0.02, "all methods": {"on_each_member's_sign": {"agree": 4, "disagree": 0}, "on_each_pair's_order": {"agree": 3, "disagree": 0, "too_close_to_tell": 3}}, "r²SCAN against r²SCAN+rVV10": {"on_each_member's_sign": {"agree": 4, "disagree": 0}, "on_each_pair's_order": {"agree": 4, "disagree": 0, "too_close_to_tell": 2}, "mean_difference": -0.00075, "mean_absolute_difference_as_percent_of_the_mean_size": 0.6, "mean_absolute_difference_in_changes_between_members_as_percent_of_their_mean_size": 1.5}, "PBEsol against r²SCAN+rVV10": {"on_each_member's_sign": {"agree": 4, "disagree": 0}, "on_each_pair's_order": {"agree": 3, "disagree": 0, "too_close_to_tell": 3}, "mean_difference": -0.00475, "mean_absolute_difference_as_percent_of_the_mean_size": 3.6, "mean_absolute_difference_in_changes_between_members_as_percent_of_their_mean_size": 3.4}, "LDA against r²SCAN+rVV10": {"on_each_member's_sign": {"agree": 4, "disagree": 0}, "on_each_pair's_order": {"agree": 3, "disagree": 0, "too_close_to_tell": 3}, "mean_difference": -0.00325, "mean_absolute_difference_as_percent_of_the_mean_size": 2.5, "mean_absolute_difference_in_changes_between_members_as_percent_of_their_mean_size": 1.5}, "HSE06 against r²SCAN+rVV10": {"on_each_member's_sign": {"agree": 4, "disagree": 0}, "on_each_pair's_order": {"agree": 4, "disagree": 0, "too_close_to_tell": 2}, "mean_difference": 0.0035, "mean_absolute_difference_as_percent_of_the_mean_size": 2.7, "mean_absolute_difference_in_changes_between_members_as_percent_of_their_mean_size": 2.0}}}, {"quantity": "the barrier of the step through the defect, as the mean of its two directions, less the clean wall's, in eV", "methods_and_checks": ["Plane-wave PAW DFT at 0 K in the DFT code. The structures are r²SCAN+rVV10's, and the other methods are single points on those, scaled to their own lattices. These barriers are for a periodic cell, and none has been checked against a measurement. In AlN eight defects' effects on one changed by 100% of their mean size, on average, in a cell of twice the area."], "members": [{"member": "−2%", "r²SCAN+rVV10": -0.173, "r²SCAN": -0.162, "PBEsol": -0.164, "LDA": -0.166, "HSE06": -0.166}, {"member": "0%", "r²SCAN+rVV10": -0.167, "r²SCAN": -0.157, "PBEsol": -0.158, "LDA": -0.162, "HSE06": -0.161}, {"member": "+2%", "r²SCAN+rVV10": -0.156, "r²SCAN": -0.146, "PBEsol": -0.148, "LDA": -0.154, "HSE06": -0.15}, {"member": "+4%", "r²SCAN+rVV10": -0.142, "r²SCAN": -0.132, "PBEsol": -0.135, "LDA": -0.142, "HSE06": -0.136}], "agreement": {"margin": 0.02, "all methods": {"on_each_member's_sign": {"agree": 4, "disagree": 0}, "on_each_pair's_order": {"agree": 1, "disagree": 0, "too_close_to_tell": 5}}, "r²SCAN against r²SCAN+rVV10": {"on_each_member's_sign": {"agree": 4, "disagree": 0}, "on_each_pair's_order": {"agree": 2, "disagree": 0, "too_close_to_tell": 4}, "mean_difference": 0.0102, "mean_absolute_difference_as_percent_of_the_mean_size": 6.4, "mean_absolute_difference_in_changes_between_members_as_percent_of_their_mean_size": null}, "PBEsol against r²SCAN+rVV10": {"on_each_member's_sign": {"agree": 4, "disagree": 0}, "on_each_pair's_order": {"agree": 2, "disagree": 0, "too_close_to_tell": 4}, "mean_difference": 0.00825, "mean_absolute_difference_as_percent_of_the_mean_size": 5.2, "mean_absolute_difference_in_changes_between_members_as_percent_of_their_mean_size": null}, "LDA against r²SCAN+rVV10": {"on_each_member's_sign": {"agree": 4, "disagree": 0}, "on_each_pair's_order": {"agree": 1, "disagree": 0, "too_close_to_tell": 5}, "mean_difference": 0.0035, "mean_absolute_difference_as_percent_of_the_mean_size": 2.2, "mean_absolute_difference_in_changes_between_members_as_percent_of_their_mean_size": null}, "HSE06 against r²SCAN+rVV10": {"on_each_member's_sign": {"agree": 4, "disagree": 0}, "on_each_pair's_order": {"agree": 2, "disagree": 0, "too_close_to_tell": 4}, "mean_difference": 0.00625, "mean_absolute_difference_as_percent_of_the_mean_size": 3.9, "mean_absolute_difference_in_changes_between_members_as_percent_of_their_mean_size": null}}}, {"quantity": "the highest climb to pass the defect, in the harder direction, less the clean wall's barrier, in eV", "methods_and_checks": ["Plane-wave PAW DFT at 0 K in the DFT code. The structures are r²SCAN+rVV10's, and the other methods are single points on those, scaled to their own lattices. These barriers are for a periodic cell, and none has been checked against a measurement. In AlN eight defects' effects on one changed by 100% of their mean size, on average, in a cell of twice the area."], "members": [{"member": "−2%", "r²SCAN+rVV10": 0.208, "r²SCAN": 0.207, "PBEsol": 0.2, "LDA": 0.201, "HSE06": 0.213}, {"member": "0%", "r²SCAN+rVV10": 0.209, "r²SCAN": 0.21, "PBEsol": 0.196, "LDA": 0.199, "HSE06": 0.211}, {"member": "+2%", "r²SCAN+rVV10": 0.176, "r²SCAN": 0.177, "PBEsol": 0.165, "LDA": 0.166, "HSE06": 0.178}, {"member": "+4%", "r²SCAN+rVV10": 0.145, "r²SCAN": 0.147, "PBEsol": 0.134, "LDA": 0.134, "HSE06": 0.147}], "agreement": {"margin": 0.02, "all methods": {"on_each_member's_sign": {"agree": 4, "disagree": 0}, "on_each_pair's_order": {"agree": 5, "disagree": 0, "too_close_to_tell": 1}}, "r²SCAN against r²SCAN+rVV10": {"on_each_member's_sign": {"agree": 4, "disagree": 0}, "on_each_pair's_order": {"agree": 5, "disagree": 0, "too_close_to_tell": 1}, "mean_difference": 0.00075, "mean_absolute_difference_as_percent_of_the_mean_size": 0.7, "mean_absolute_difference_in_changes_between_members_as_percent_of_their_mean_size": 4.0}, "PBEsol against r²SCAN+rVV10": {"on_each_member's_sign": {"agree": 4, "disagree": 0}, "on_each_pair's_order": {"agree": 5, "disagree": 0, "too_close_to_tell": 1}, "mean_difference": -0.0107, "mean_absolute_difference_as_percent_of_the_mean_size": 5.8, "mean_absolute_difference_in_changes_between_members_as_percent_of_their_mean_size": 6.7}, "LDA against r²SCAN+rVV10": {"on_each_member's_sign": {"agree": 4, "disagree": 0}, "on_each_pair's_order": {"agree": 5, "disagree": 0, "too_close_to_tell": 1}, "mean_difference": -0.0095, "mean_absolute_difference_as_percent_of_the_mean_size": 5.1, "mean_absolute_difference_in_changes_between_members_as_percent_of_their_mean_size": 5.4}, "HSE06 against r²SCAN+rVV10": {"on_each_member's_sign": {"agree": 4, "disagree": 0}, "on_each_pair's_order": {"agree": 5, "disagree": 0, "too_close_to_tell": 1}, "mean_difference": 0.00275, "mean_absolute_difference_as_percent_of_the_mean_size": 1.5, "mean_absolute_difference_in_changes_between_members_as_percent_of_their_mean_size": 4.0}}}]}